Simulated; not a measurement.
{"material": "amorphous Si₆₆Mg₃₄ oxide", "family": "silicate, aluminate and oxynitride glasses", "design": {"Al": 0, "Mg": 34, "Sr": 0, "La": 0, "Y": 0, "Sc": 0, "Ta": 0, "Ti": 0, "nitrogen": 0}, "nominal_atomic_percent": {"Si": 24.81, "Mg": 12.78, "O": 62.41}, "method": "One small cell of this glass, which a learned potential quenched from the melt. r²SCAN in the DFT code relaxed the atoms without spin, in a cell whose volume the potential had set, and HSE06 was run on the result. A gap lies between a cell's highest filled and lowest empty levels at Γ, so tail and defect states count. The formation energy is from the elements' crystals and O₂ and N₂ molecules, with no correction. The quench is many orders of magnitude faster than any real melt's, and the glass has no hydrogen or pores, so a deposited film may be denser or lighter. This composition may crystallise or unmix when it is really melted.", "check_against_measurements": "None of these values has been checked against measurements.", "atoms_in_the_cell": {"Mg": 10, "O": 50, "Si": 20}, "shows_crystalline_order": false, "formation_energy_ev_per_atom": -2.896, "r2scan_gap_ev": 4.306, "hse06_gap_ev": 5.433, "relaxation": {"converged": true, "steps": 6, "energy_change_ev": -0.109, "largest_force_left_ev_per_angstrom": 0.016}, "structure_from_the_learned_potential": {"cubic_cell_side_angstrom": 10.307, "positions_angstrom": {"Mg": [[7.242, 3.967, 1.199], [4.046, 9.59, 1.62], [8.767, 1.206, 6.923], [2.255, 1.026, 0.061], [7.203, 8.213, 1.843], [4.649, 3.693, 2.633], [1.731, 6.541, 5.019], [9.565, 7.054, 3.479], [8.932, 0.723, 0.446], [6.753, 2.605, 4.51]], "O": [[9.598, 6.669, 9.779], [3.282, 7.417, 8.096], [7.914, 6.329, 2.611], [4.052, 8.752, 10.234], [5.787, 6.476, 4.193], [5.484, 3.244, 0.89], [4.786, 2.714, 4.314], [4.097, 2.254, 6.78], [8.008, 7.974, 6.654], [7.424, 9.565, 0.358], [1.993, 9.947, 1.446], [8.725, 5.132, 7.636], [5.802, 8.79, 5.473], [0.091, 8.085, 1.695], [7.829, 2.86, 6.241], [0.631, 1.319, 7.021], [6.606, 4.148, 3.158], [7.605, 1.092, 3.788], [5.436, 8.642, 2.702], [9.795, 0.197, 2.552], [8.078, 5.207, 5.053], [5.833, 1.106, 9.513], [5.607, 6.813, 7.157], [3.546, 8.138, 4.378], [10.275, 7.519, 5.344], [1.358, 9.291, 3.821], [3.646, 2.509, 9.347], [9.168, 10.056, 5.394], [10.199, 3.716, 5.99], [7.514, 5.126, 10.043], [3.569, 0.49, 4.601], [4.25, 4.757, 8.044], [2.105, 2.537, 5.166], [3.041, 4.606, 2.557], [0.625, 3.689, 1.836], [3.996, 1.157, 1.132], [3.2, 5.935, 5.995], [1.451, 5.955, 0.925], [1.437, 8.045, 9.737], [9.986, 4.093, 9.647], [1.959, 3.494, 7.633], [0.842, 5.829, 3.457], [2.145, 9.47, 6.237], [8.613, 2.597, 1.067], [2.273, 10.058, 8.666], [0.437, 1.644, 0.083], [8.271, 8.704, 3.416], [6.276, 9.251, 8.09], [8.269, 0.647, 8.708], [10.234, 9.175, 7.495]], "Si": [[10.107, 3.055, 0.591], [8.88, 5.257, 9.275], [0.775, 9.491, 2.323], [6.91, 10.22, 9.24], [8.626, 10.215, 3.78], [8.662, 4.264, 6.28], [1.14, 2.821, 6.435], [1.544, 4.988, 2.253], [3.55, 3.312, 7.926], [1.239, 10.106, 7.39], [5.2, 8.005, 4.169], [2.891, 8.496, 9.217], [7.089, 5.572, 3.774], [3.667, 2.023, 5.201], [9.424, 8.57, 6.189], [4.851, 2.02, 0.095], [2.679, 9.477, 4.738], [4.068, 6.226, 7.285], [0.545, 7.137, 0.364], [6.414, 8.185, 6.873]]}}, "structure_relaxed_by_dft": {"cubic_cell_side_angstrom": 10.307, "positions_angstrom": {"Mg": [[7.239, 3.969, 1.163], [4.067, 9.633, 1.629], [8.742, 1.22, 6.905], [2.24, 1.03, 0.096], [7.226, 8.204, 1.811], [4.626, 3.709, 2.629], [1.571, 6.331, 5.104], [9.55, 7.046, 3.468], [8.911, 0.732, 0.394], [6.758, 2.594, 4.468]], "O": [[9.616, 6.672, 9.764], [3.301, 7.436, 8.112], [7.917, 6.319, 2.566], [4.077, 8.824, 10.232], [5.831, 6.519, 4.191], [5.472, 3.27, 0.895], [4.788, 2.696, 4.297], [4.094, 2.277, 6.761], [8.009, 7.976, 6.737], [7.441, 9.559, 0.338], [1.998, 9.946, 1.475], [8.717, 5.151, 7.621], [5.901, 8.839, 5.459], [0.096, 8.064, 1.709], [7.858, 2.886, 6.181], [0.619, 1.337, 7.011], [6.603, 4.163, 3.168], [7.594, 1.056, 3.778], [5.481, 8.684, 2.693], [9.825, 0.178, 2.604], [8.118, 5.252, 5.025], [5.853, 1.11, 9.568], [5.58, 6.822, 7.093], [3.63, 8.175, 4.404], [10.228, 7.468, 5.381], [1.381, 9.183, 3.83], [3.66, 2.526, 9.343], [9.152, 10.034, 5.414], [10.238, 3.786, 5.995], [7.521, 5.143, 10.023], [3.536, 0.508, 4.566], [4.263, 4.777, 8.042], [2.105, 2.573, 5.154], [2.999, 4.59, 2.634], [0.648, 3.619, 1.8], [3.962, 1.2, 1.14], [3.15, 5.927, 6.011], [1.427, 5.915, 0.952], [1.479, 8.043, 9.791], [9.982, 4.092, 9.637], [1.974, 3.506, 7.641], [0.747, 5.744, 3.464], [2.157, 9.497, 6.24], [8.603, 2.59, 1.028], [2.27, 10.068, 8.672], [0.409, 1.619, 0.027], [8.266, 8.674, 3.433], [6.21, 9.235, 8.113], [8.224, 0.634, 8.662], [10.253, 9.175, 7.508]], "Si": [[10.095, 3.03, 0.56], [8.888, 5.261, 9.268], [0.785, 9.463, 2.342], [6.89, 10.207, 9.236], [8.626, 10.189, 3.791], [8.671, 4.299, 6.255], [1.155, 2.842, 6.435], [1.511, 4.934, 2.268], [3.568, 3.327, 7.927], [1.248, 10.125, 7.397], [5.268, 8.057, 4.165], [2.915, 8.514, 9.24], [7.104, 5.59, 3.749], [3.659, 2.034, 5.186], [9.42, 8.557, 6.225], [4.849, 2.041, 0.108], [2.695, 9.452, 4.74], [4.046, 6.237, 7.276], [0.56, 7.114, 0.372], [6.404, 8.195, 6.884]]}}, "run_times": ["a learned potential's quench at 7 K/ps in LAMMPS, 4 melts to a run, 4 runs (399 atoms): 4,050 to 5,088 s each on 4 vCPUs (AMD EPYC).", "a learned potential's quench of 6 small cells in LAMMPS (80 atoms): 322 s on 4 vCPUs (AMD EPYC).", "r²SCAN relaxation, 6 runs (80 to 82 atoms): 25 to 55 s each on 16 vCPUs (AMD EPYC, Intel Xeon).", "r²SCAN single point, 6 runs (80 to 82 atoms): 6 to 15 s each on 16 vCPUs (AMD EPYC, Intel Xeon).", "HSE06 single point, 6 runs (80 to 82 atoms): 13 to 23 s each on 16 vCPUs (AMD EPYC, Intel Xeon)."]}